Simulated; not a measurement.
{"material": "P6₃/mmc Zr₃Al₃C₅(0001) on Pnma SrIn₂O₄(100)", "family": "metals on semiconductors and insulators", "design": {"substrate": "SrIn2O4", "film": "Zr3Al3C5", "fit": 1}, "method": "One abrupt interface between two stoichiometric slabs in vacuum, at 0 K, with the film strained to the substrate. Indices are on the axes of each space group's standard setting. Each crystal was relaxed beforehand in r²SCAN+rVV10 in VASP. The learned potential PET-MAD ranked its faces and endings, and with D3 chose the arrangement, and but for magnetic metals and some other magnets set the film's thinning and inner displacements and each slab's far face, which DFT holds as they are. r²SCAN+rVV10 in our DFT code (PAW, 480 eV, dipole correction) relaxed up to 6 Å on each side of the interface, and the same atoms of each slab alone, for up to three pairs of endings. The values are those of the pair with the highest work of separation less the cost of its two cuts, which is the potential's less what the bare slabs gain in DFT. Band edges are those of the unstrained bulk crystals in HSE06, plus any spin–orbit shift from r²SCAN in VASP, lined up by the atoms' potentials in each slab's middle, and followed to the interface along any field there.", "check_against_measurements": {"summary": "The barriers were compared with published measurements on 249 pairs, whatever face was measured and with a pair's two barriers related by its measured gap, and were 0.45 eV off for electrons and 0.53 for holes (root mean square), with the largest misses on wide gaps. Their differences between two substrates under one metal beat predicting none, though for electrons only narrowly without the gaps of over 5 eV, but those between two metals on one substrate didn't: they were 0.44 eV off against 0.38, though 70% of those measured at 0.2 eV or more had the right sign. The works were compared with those of 62 pairs, mostly from liquid drops on ceramics or glass and then raised by 28% (the median by which the solid metals' calculated surface energies exceed their liquids' measured surface tensions), and were 0.76 J/m² too high on average, most of all on nitrides, SiC and diamond, and their differences were worse than predicting none (1.04 against 0.54 J/m²). The dipole is unchecked. Where two metals' barriers were calculated to differ by 0.65 eV or more, the measured difference was typically a third of that, so a ranking of metals is the calculation's, and may not hold in real contacts. The 25 electron barriers that were calculated at 0.6 eV or less, with 1.5 eV or more for holes, were 0.5 eV too low on average. About a fifth of the library was added after this comparison: most of its magnets, ordered alloys and semimetals, every crystal of over 24 atoms, and those with Pr, Nd or a noble gas. Eleven electron barriers with those metals, seven of them Cr's, were then 0.77 eV off, or 0.43 without Cr on BN, which was 2.2 eV too low. Three more were stopped unfinished.", "properties": {"electron barrier": {"bar": "missed, with an error in a change of substrate of 0.63 eV, against a bar of 0.40 and 1.31 for predicting no change", "least_change_taken_as_resolved": "0.65 eV"}, "hole barrier": {"bar": "missed, with an error in a change of substrate of 0.80 eV, against a bar of 0.40 and 1.71 for predicting no change", "least_change_taken_as_resolved": "0.8 eV"}}, "failed": {"a barrier's change between two metals on one substrate": "an error of 0.44 eV, against a bar of 0.40 and 0.38 for predicting no change", "work of separation": "an error in a change of 1.04 J/m², against a bar of 0.45 and 0.54 for predicting no change"}}, "known_limit": "Against measurements of liquid metals on crystals with a gap, this method's works of separation did worse than predicting no change. They are those of ideal, clean faces, and can be many times the measured ones, above all on diamond, SiC and nitrides.", "warnings": ["Only those faces of SrIn₂O₄ that have small cells were tried, so it may have one of lower energy.", "Nothing tests how far the two crystals would react in time, or whether this interface could be grown. Other faces, endings or oxygen contents can give very different values."], "caution": "Some of these results are doubtful; see the notes after them.", "substrate": {"formula": "SrIn2O4", "space_group": "Pnma", "lattice_lengths_A": [9.829, 3.275, 11.516], "face": "(100)", "cells_in_the_ending": 1, "outer_planes_before_relaxing": "O, In₂O at 0.4 Å, O at 1.0 Å, O at 1.4 Å", "on_the_relaxed_bare_face": "each element's outermost atom lies at a depth of 0.0 Å for O, 0.4 Å for In and 3.5 Å for Sr", "hse06_gap_eV": 3.49, "r2scan_rvv10_gap_without_spin_orbit_coupling_eV": 2.58, "spin_orbit_coupling_included": true, "bare_ionisation_energy_eV": 7.34, "bare_electron_affinity_eV": 3.85}, "film": {"formula": "Zr3Al3C5", "space_group": "P6_3/mmc", "lattice_lengths_A": [3.344, 3.344, 27.586], "face": "(0001)", "cells_in_the_ending": 1, "outer_planes_before_relaxing": "Al, C at 0.7 Å, Zr at 2.3 Å", "on_the_relaxed_bare_face": "each element's outermost atom lies at a depth of 0.0 Å for Al, 0.6 Å for C and 2.3 Å for Zr", "note": "The lattice lengths are the unstrained crystal's, and the bare levels the strained film's.", "bare_work_function_eV": 2.98}, "fit": "4 cells of Zr₃Al₃C₅(0001) on 1 of SrIn₂O₄(100), with [11-20] along [010], in 37.7 Å² and 100 atoms; the film is strained by −0.6% and −2.1% in the plane and +0.9% along its normal", "values": {"electron_barrier_eV": -0.34, "hole_barrier_eV": 3.82, "work_of_separation_J_per_m2": 3.32, "shortest_distance_across_A": 1.81, "interface_dipole_eV": -0.54}, "standard_errors": {"electron_barrier_eV": 0.34, "hole_barrier_eV": 0.34, "interface_dipole_eV": 0.34}, "definitions": {"electron_barrier_eV": "The substrate's conduction edge less the Fermi level.", "hole_barrier_eV": "The Fermi level less the substrate's valence edge.", "work_of_separation_J_per_m2": "The energy to part the interface into two relaxed slabs, with the film still strained.", "shortest_distance_across_A": "The shortest distance between an atom of the substrate and one of the film.", "interface_dipole_eV": "How far joining raises the film's levels against the substrate's, from where a common vacuum level puts them.", "standard_errors": "Rough allowances for tied endings, a field in a slab, charge in r²SCAN's bands or a semimetal's gap on the k-mesh. They aren't statistical, and leave out the method's own error."}, "search": ["the learned potential PET-MAD, with D3's dispersion, relaxed 96 placings of 6 pairs of endings, and has a work of separation of 3.24 J/m² for this one", "SrIn₂O₄ ends, before relaxing and in one cell of its face, in O, In₂O at 0.4 Å, O at 1.0 Å, O at 1.4 Å", "Zr₃Al₃C₅ ends, before relaxing and in one cell of its face, in Al, C at 0.7 Å, Zr at 2.3 Å"], "other_endings": ["in the same DFT with Zr₃Al₃C₅ ending in AlC, Al at 2.0 Å, C at 2.7 Å, which ranks 1.29 J/m² behind: electron barrier 1.06 eV, hole barrier 2.42 eV, dipole −0.62 eV and work of separation 2.02 J/m², with a bare work function of 4.30 eV for Zr₃Al₃C₅ and Al–O nearest across (its joined cell's furthest atom, of Al, moved 0.64 Å)", "in the same DFT with SrIn₂O₄ ending in Sr, O at 0.4 Å, O at 1.2 Å, In₂O at 1.6 Å (the cut goes through a plane of Sr₂, and leaves it partly filled, with Sr), which ranks 1.48 J/m² behind: electron barrier 0.22 eV, hole barrier 3.27 eV, dipole +0.79 eV and work of separation 1.70 J/m², with a bare ionisation energy of 5.46 eV for SrIn₂O₄ and Al–O nearest across (its joined cell's furthest atom, of O, moved 1.30 Å; less sure, for charge in r²SCAN's own bands, a rearranged joined cell and the start of a reaction or of mixing)"], "bonding": "shortest distance across 1.81 Å (Al–O, the film's atom first); contacts within 1.17 times their covalent radii and 0.7 Å of both atoms' shortest: Al–O 8.0 per nm² at 1.81–1.92 Å, Al–In 2.7 per nm² at 2.65 Å", "structure": {"cell_A": [[3.275, 0.0, 0.0], [0.0, 11.516, 0.0], [0.0, 0.0, 46.08]], "symbols": "O Sr Sr O O In O In O O In O In O O Sr Sr O O In O In O O In O In O O Sr Sr O O In O In O O In O In O O Sr Sr O O In O In O O In O In O Al C Al C Zr C Zr C Zr C Al Al C Al C Zr C Zr C Zr C Al Al C Al C Zr C Zr C Zr C Al Al C Al C Zr C Zr C Zr C Al", "substrate_atoms": 56, "positions_from_the_learned_potential_A": [[2.46, 7.84, 6.8], [0.82, 9.39, 7.0], [2.46, 3.89, 7.3], [0.82, 2.05, 7.53], [0.82, 5.4, 8.26], [2.45, 6.97, 8.66], [2.46, 10.64, 8.58], [2.46, 1.25, 8.78], [0.82, 8.21, 9.39], [2.46, 3.24, 9.76], [0.82, 10.22, 10.14], [0.82, 0.82, 10.27], [0.82, 4.53, 10.3], [2.46, 5.98, 10.64], [2.46, 9.62, 11.51], [0.82, 7.52, 11.88], [2.46, 1.76, 11.99], [0.82, 3.83, 12.36], [0.82, 0.24, 13.2], [2.46, 10.29, 13.59], [2.46, 6.62, 13.6], [2.46, 4.48, 13.7], [0.82, 9.01, 14.17], [2.46, 2.5, 14.61], [0.82, 7.04, 15.08], [0.82, 4.9, 15.18], [0.82, 1.22, 15.19], [2.46, 11.28, 15.58], [2.46, 7.68, 16.42], [0.82, 9.76, 16.79], [2.46, 4.0, 16.9], [0.82, 1.93, 17.27], [0.82, 5.52, 18.11], [2.46, 6.98, 18.51], [2.46, 10.66, 18.51], [2.46, 1.28, 18.62], [0.82, 8.26, 19.08], [2.46, 3.25, 19.52], [0.82, 10.24, 19.99], [0.82, 0.86, 20.1], [0.82, 4.53, 20.1], [2.45, 5.93, 20.54], [2.46, 9.64, 21.29], [0.82, 7.47, 21.68], [2.47, 1.81, 21.76], [0.76, 3.71, 22.59], [0.89, 0.37, 23.08], [2.48, 10.26, 23.35], [2.47, 6.56, 23.5], [2.33, 4.46, 23.91], [0.84, 9.0, 23.58], [2.32, 2.45, 25.22], [0.81, 7.3, 24.87], [0.62, 4.96, 25.32], [0.74, 1.08, 25.04], [2.74, 10.98, 25.41], [0.33, 1.18, 39.28], [1.97, 0.21, 39.06], [1.97, 0.21, 37.09], [0.33, 1.17, 36.2], [0.33, 10.77, 34.77], [1.97, 0.21, 33.5], [0.34, 1.17, 32.08], [0.32, 10.8, 30.66], [1.93, 0.22, 29.37], [0.47, 1.2, 27.64], [0.15, 10.68, 27.07], [1.97, 9.82, 39.28], [0.33, 8.85, 39.06], [0.33, 8.85, 37.09], [1.97, 9.81, 36.2], [1.97, 7.89, 34.77], [0.33, 8.85, 33.5], [1.96, 9.82, 32.09], [1.95, 7.9, 30.74], [0.31, 8.84, 29.43], [1.84, 9.79, 27.9], [1.95, 7.88, 27.19], [0.33, 6.94, 39.28], [1.97, 5.97, 39.06], [1.97, 5.97, 37.09], [0.33, 6.93, 36.2], [0.33, 5.01, 34.77], [1.97, 5.97, 33.5], [0.33, 6.93, 32.11], [0.35, 5.0, 30.73], [1.98, 5.98, 29.43], [0.32, 6.9, 27.98], [0.42, 5.01, 27.11], [1.97, 4.06, 39.28], [0.33, 3.09, 39.06], [0.33, 3.09, 37.09], [1.97, 4.05, 36.2], [1.97, 2.13, 34.77], [0.33, 3.09, 33.5], [1.98, 4.05, 32.1], [1.99, 2.13, 30.68], [0.38, 3.13, 29.43], [2.05, 4.1, 27.92], [2.14, 2.31, 27.11]], "relaxed_positions_A": [[2.46, 7.84, 6.8], [0.82, 9.39, 7.0], [2.46, 3.89, 7.3], [0.82, 2.05, 7.53], [0.82, 5.4, 8.26], [2.45, 6.97, 8.66], [2.46, 10.64, 8.58], [2.46, 1.25, 8.78], [0.82, 8.21, 9.39], [2.46, 3.24, 9.76], [0.82, 10.22, 10.14], [0.82, 0.82, 10.27], [0.82, 4.53, 10.3], [2.46, 5.98, 10.64], [2.46, 9.62, 11.51], [0.82, 7.52, 11.88], [2.46, 1.76, 11.99], [0.82, 3.83, 12.36], [0.82, 0.24, 13.2], [2.46, 10.29, 13.59], [2.46, 6.62, 13.6], [2.46, 4.48, 13.7], [0.82, 9.01, 14.17], [2.46, 2.5, 14.61], [0.82, 7.04, 15.08], [0.82, 4.9, 15.18], [0.82, 1.22, 15.19], [2.46, 11.28, 15.58], [2.46, 7.68, 16.42], [0.82, 9.76, 16.79], [2.46, 4.0, 16.9], [0.82, 1.93, 17.27], [0.82, 5.52, 18.11], [2.46, 6.98, 18.51], [2.46, 10.66, 18.51], [2.46, 1.28, 18.62], [0.82, 8.26, 19.08], [2.46, 3.25, 19.52], [0.82, 10.24, 19.99], [0.82, 0.86, 20.1], [0.82, 4.53, 20.1], [2.45, 5.94, 20.5], [2.46, 9.65, 21.28], [0.82, 7.46, 21.67], [2.47, 1.82, 21.78], [0.77, 3.72, 22.55], [0.88, 0.37, 23.08], [2.47, 10.27, 23.35], [2.48, 6.55, 23.46], [2.34, 4.46, 23.92], [0.83, 9.0, 23.57], [2.33, 2.47, 25.22], [0.87, 7.3, 24.85], [0.63, 5.0, 25.32], [0.74, 1.09, 25.05], [2.72, 10.99, 25.41], [0.33, 1.2, 39.28], [1.97, 0.22, 39.06], [1.97, 0.23, 37.09], [0.33, 1.19, 36.2], [0.33, 10.78, 34.77], [1.97, 0.23, 33.5], [0.34, 1.18, 32.09], [0.32, 10.81, 30.68], [1.93, 0.22, 29.39], [0.47, 1.21, 27.64], [0.15, 10.69, 27.08], [1.97, 9.83, 39.28], [0.33, 8.86, 39.06], [0.33, 8.86, 37.09], [1.97, 9.82, 36.2], [1.97, 7.9, 34.77], [0.33, 8.86, 33.5], [1.97, 9.83, 32.1], [1.95, 7.91, 30.74], [0.31, 8.85, 29.44], [1.85, 9.8, 27.92], [1.94, 7.89, 27.21], [0.33, 6.95, 39.28], [1.97, 5.98, 39.06], [1.97, 5.98, 37.09], [0.33, 6.94, 36.2], [0.33, 5.02, 34.77], [1.97, 5.98, 33.5], [0.33, 6.95, 32.12], [0.34, 5.01, 30.74], [1.98, 5.99, 29.44], [0.31, 6.91, 27.98], [0.41, 5.02, 27.11], [1.97, 4.08, 39.28], [0.33, 3.1, 39.06], [0.33, 3.1, 37.09], [1.97, 4.07, 36.2], [1.97, 2.14, 34.77], [0.33, 3.1, 33.5], [1.98, 4.06, 32.11], [1.99, 2.14, 30.68], [0.38, 3.14, 29.44], [2.04, 4.11, 27.93], [2.14, 2.32, 27.12]], "largest_force_eV_per_A": 0.019}, "notes_on_the_results": {"warnings": ["The Fermi level has reached r²SCAN's own conduction band, whose carriers hold it back, so the barriers are less sure. The edges are read just behind the relaxed atoms.", "A negative barrier's size isn't reliable, since the edges were corrected after the charge had settled, and the k-mesh misses the band's extremum. It means that there is little or no barrier, and that the other is about the gap.", "Zr₃Al₃C₅ has few states at its Fermi level, which its faces, strain or doping can therefore move, and it's calculated without spin–orbit coupling."]}, "run_times": ["structure search with the learned potential PET-MAD and D3 (100 atoms): 275 s on 16 vCPUs (AMD EPYC).", "r²SCAN+rVV10 potentials and edges of a bulk crystal in our DFT code (28 atoms): 10 s on 16 vCPUs (AMD EPYC).", "HSE06 band edges of a bulk crystal in our DFT code (28 atoms): 8 s on 60 vCPUs (AMD EPYC).", "r²SCAN+rVV10 relaxation of a slab in our DFT code, 7 runs (44 to 100 atoms): 36 to 401 s each on 16 vCPUs (AMD EPYC, Intel Xeon).", "r²SCAN+rVV10 single point of a slab in our DFT code, 3 runs (100 atoms): 225 to 416 s each on 60 vCPUs (AMD EPYC, Intel Xeon).", "r²SCAN+rVV10 single point of a slab in our DFT code, 4 runs (44 to 56 atoms): 82 to 276 s each on 16 vCPUs (Intel Xeon)."]}